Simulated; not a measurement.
{"series": "Paramagnetic Ca on a cation's site, where that cation's formal charge and the defect's charge add to +3, with S = 1/2", "what_changes": "the host or the site, and with them perhaps the atom that holds the spin", "about": "These values are gathered from the members' own records, and the series may have further members that aren't given here. A pair of members is compared in the methods that have both. The methods disagree on it if two put it in opposite orders, each by more than any stated margin, and it's otherwise too close to tell if one is within that margin. Signs are counted likewise. A percentage is null where the mean size is within the margin. Agreement between methods doesn't show that they're right.", "quantities": [{"quantity": "the isotropic hyperfine coupling of ⁴³Ca, in MHz", "methods_and_checks": ["These are calculated by DFT in VASP, in HSE06, a dielectric-dependent PBE0, r²SCAN and PBEsol, all at HSE06's static structure, with no spin–orbit coupling. Even in the hybrids, a small isotropic part can be off by tens of per cent or more for that reason, as each record's tests on radicals show. Each cell has one k-point. For the same spin density a coupling goes as 1/S. Against measured couplings, HSE06's median error in size was 7% for nuclei other than transition-metal guests' own, which passed our check, and 39% for those, which missed it: d³ and d⁵ ions were too small, and the d⁷ and d⁸ ions of Co, Ni and Cu too large."], "members": [{"member": "Ca_Al(0) in wurtzite AlN", "note": "In PBEsol this coupling differs between the one k-point and a mesh by 48% of the larger.", "HSE06": -12.6, "DD-PBE0": -12.1, "r²SCAN": -4.02, "PBEsol": 6.82}, {"member": "Ca_Al(0) in α-Al₂O₃", "HSE06": -11.6, "DD-PBE0": -12.5, "r²SCAN": -9.06, "PBEsol": -4.57}, {"member": "Ca_Ga(0) in wurtzite GaN", "note": "In PBEsol this coupling differs between the one k-point and a mesh by 29% of the larger.", "HSE06": -12.1, "DD-PBE0": -5.72, "r²SCAN": -1.02, "PBEsol": 4.5}, {"member": "Ca_Ga(0) in β-Ga₂O₃", "note": "on site 2 of Ga's 2 kinds (6 O at a mean 2.00 Å in the crystal)", "HSE06": 2.24, "DD-PBE0": 2.2, "r²SCAN": 2.65, "PBEsol": 1.89}, {"member": "Ca_Hf(-1) in monoclinic HfO₂", "note": "never the lowest charge", "HSE06": 2.06, "DD-PBE0": 2.01, "r²SCAN": 2.36, "PBEsol": 1.74}, {"member": "Ca_In(0) in bixbyite In₂O₃", "note": "on site 1 of In's 2 kinds (6 O at a mean 2.18 Å in the crystal); perhaps not the lowest state", "HSE06": 1.83, "DD-PBE0": 1.82, "r²SCAN": 2.09, "PBEsol": 1.55}, {"member": "Ca_Sn(-1) in rutile SnO₂", "HSE06": 2.43, "DD-PBE0": 2.37, "r²SCAN": 2.63, "PBEsol": 1.67}, {"member": "Ca_Y(0) in bixbyite Y₂O₃", "note": "on site 1 of Y's 2 kinds (6 O at a mean 2.28 Å in the crystal); perhaps not the lowest state", "HSE06": 1.03, "DD-PBE0": 0.89, "r²SCAN": 1.5, "PBEsol": 1.18}, {"member": "Ca_Zr(-1) in monoclinic ZrO₂", "note": "a small coupling of Zr is rough; never the lowest charge", "HSE06": 2.69, "DD-PBE0": 2.59, "r²SCAN": 2.96, "PBEsol": 2.08}], "agreement": {"margin": 1.0, "all methods": {"on_each_member's_sign": {"agree": 6, "disagree": 2, "too_close_to_tell": 1}, "on_each_pair's_order": {"agree": 6, "disagree": 13, "too_close_to_tell": 17}}, "DD-PBE0 against HSE06": {"on_each_member's_sign": {"agree": 8, "disagree": 0, "too_close_to_tell": 1}, "on_each_pair's_order": {"agree": 22, "disagree": 0, "too_close_to_tell": 14}, "mean_difference": 0.62, "mean_absolute_difference_as_percent_of_the_mean_size": 16.8, "mean_absolute_difference_in_changes_between_members_as_percent_of_their_mean_size": 23.4}, "r²SCAN against HSE06": {"on_each_member's_sign": {"agree": 9, "disagree": 0}, "on_each_pair's_order": {"agree": 21, "disagree": 0, "too_close_to_tell": 15}, "mean_difference": 2.68, "mean_absolute_difference_as_percent_of_the_mean_size": 49.6, "mean_absolute_difference_in_changes_between_members_as_percent_of_their_mean_size": 54.8}, "PBEsol against HSE06": {"on_each_member's_sign": {"agree": 7, "disagree": 2}, "on_each_pair's_order": {"agree": 6, "disagree": 12, "too_close_to_tell": 18}, "mean_difference": 4.54, "mean_absolute_difference_as_percent_of_the_mean_size": 93.7, "mean_absolute_difference_in_changes_between_members_as_percent_of_their_mean_size": 110.6}}}, {"quantity": "the net spin in the space that is nearer to the guest than to any other atom, in electrons", "methods_and_checks": ["These are calculated by DFT in VASP, in HSE06, a dielectric-dependent PBE0, r²SCAN and PBEsol, all at HSE06's static structure, with no spin–orbit coupling. Even in the hybrids, a small isotropic part can be off by tens of per cent or more for that reason, as each record's tests on radicals show. Each cell has one k-point. For the same spin density a coupling goes as 1/S. Against measured couplings, HSE06's median error in size was 7% for nuclei other than transition-metal guests' own, which passed our check, and 39% for those, which missed it: d³ and d⁵ ions were too small, and the d⁷ and d⁸ ions of Co, Ni and Cu too large."], "members": [{"member": "Ca_Al(0) in wurtzite AlN", "HSE06": 0.047, "DD-PBE0": 0.047, "r²SCAN": 0.046, "PBEsol": 0.047}, {"member": "Ca_Al(0) in α-Al₂O₃", "HSE06": 0.015, "DD-PBE0": 0.014, "r²SCAN": 0.014, "PBEsol": 0.015}, {"member": "Ca_Ga(0) in wurtzite GaN", "HSE06": 0.042, "DD-PBE0": 0.041, "r²SCAN": 0.037, "PBEsol": 0.031}, {"member": "Ca_Ga(0) in β-Ga₂O₃", "note": "on site 2 of Ga's 2 kinds (6 O at a mean 2.00 Å in the crystal)", "HSE06": -0.001, "DD-PBE0": -0.001, "r²SCAN": -0.003, "PBEsol": -0.003}, {"member": "Ca_Hf(-1) in monoclinic HfO₂", "note": "never the lowest charge", "HSE06": -0.002, "DD-PBE0": -0.002, "r²SCAN": -0.003, "PBEsol": -0.002}, {"member": "Ca_In(0) in bixbyite In₂O₃", "note": "on site 1 of In's 2 kinds (6 O at a mean 2.18 Å in the crystal); perhaps not the lowest state", "HSE06": -0.002, "DD-PBE0": -0.002, "r²SCAN": -0.003, "PBEsol": -0.002}, {"member": "Ca_Sn(-1) in rutile SnO₂", "HSE06": -0.003, "DD-PBE0": -0.003, "r²SCAN": -0.005, "PBEsol": -0.004}, {"member": "Ca_Y(0) in bixbyite Y₂O₃", "note": "on site 1 of Y's 2 kinds (6 O at a mean 2.28 Å in the crystal); perhaps not the lowest state", "HSE06": 0.0, "DD-PBE0": 0.0, "r²SCAN": -0.002, "PBEsol": -0.001}, {"member": "Ca_Zr(-1) in monoclinic ZrO₂", "note": "a small coupling of Zr is rough; never the lowest charge", "HSE06": -0.003, "DD-PBE0": -0.003, "r²SCAN": -0.004, "PBEsol": -0.003}], "agreement": {"margin": 0.02, "all methods": {"on_each_member's_sign": {"agree": 2, "disagree": 0, "too_close_to_tell": 7}, "on_each_pair's_order": {"agree": 13, "disagree": 0, "too_close_to_tell": 23}}, "DD-PBE0 against HSE06": {"on_each_member's_sign": {"agree": 2, "disagree": 0, "too_close_to_tell": 7}, "on_each_pair's_order": {"agree": 14, "disagree": 0, "too_close_to_tell": 22}, "mean_difference": -0.000222, "mean_absolute_difference_as_percent_of_the_mean_size": null, "mean_absolute_difference_in_changes_between_members_as_percent_of_their_mean_size": 1.9}, "r²SCAN against HSE06": {"on_each_member's_sign": {"agree": 2, "disagree": 0, "too_close_to_tell": 7}, "on_each_pair's_order": {"agree": 14, "disagree": 0, "too_close_to_tell": 22}, "mean_difference": -0.00178, "mean_absolute_difference_as_percent_of_the_mean_size": null, "mean_absolute_difference_in_changes_between_members_as_percent_of_their_mean_size": 5.9}, "PBEsol against HSE06": {"on_each_member's_sign": {"agree": 2, "disagree": 0, "too_close_to_tell": 7}, "on_each_pair's_order": {"agree": 13, "disagree": 0, "too_close_to_tell": 23}, "mean_difference": -0.00167, "mean_absolute_difference_as_percent_of_the_mean_size": null, "mean_absolute_difference_in_changes_between_members_as_percent_of_their_mean_size": 14.3}}}]}